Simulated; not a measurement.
{"title": "An anion takes a neighbour's proton and leaves (the surface: bare Cu₂O(111); the earlier steps: 2 × HCl; the atom: OH)", "sort": "an anion takes a neighbour's proton and leaves", "series": [{"series": "An anion takes a neighbour's proton and leaves (the earlier steps: 2 × HCl)", "what_changes": "the surface and its site", "here": "bare Cu₂O(111); OH"}], "method": "The structures were to be converged with r²SCAN+rVV10 on a slab, in VASP 6.6.1, after any search for them with a learned potential.", "no_result": "The step wasn't searched, since no OH of the relaxed surface has OH within 4.8 Å. That is a limit of the search, and doesn't show that the step can't happen.", "run_times": ["search for the lowest product with the learned potential PET-MAD and D3(BJ), 2 runs (98 to 100 atoms): 253 to 387 s each on 16 vCPUs (AMD EPYC, Intel Xeon).", "r²SCAN+rVV10 relaxation in VASP, with the learned potential PET-MAD choosing the steps, 8 runs (96 to 100 atoms): 482 to 2,071 s each on 32 vCPUs (AMD EPYC, Intel Xeon).", "r²SCAN+rVV10 single point in VASP, after a rough start in RPBE, 8 runs (96 to 100 atoms): 1,912 to 5,643 s each on 32 vCPUs (AMD EPYC, Intel Xeon).", "r²SCAN+rVV10 relaxation of a molecule in VASP, with the learned potential PET-MAD choosing the steps (2 atoms): 57 s on 8 vCPUs (AMD EPYC).", "r²SCAN+rVV10 single point of a molecule in VASP, after a rough start in RPBE (2 atoms): 91 s on 8 vCPUs (AMD EPYC).", "relaxations with the learned potential PET-MAD and D3(BJ), 2 runs (100 atoms): 137 to 510 s each on 8 vCPUs (AMD EPYC, Intel Xeon)."]}